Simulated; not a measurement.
{"property": "how strain changes a point defect's energies", "host": "zinc-blende GaP", "formula": "GaP", "defect": "Cl on a site of P", "symbol": "Cl_P", "method": "Plane-wave PAW DFT, in a supercell of 256 sites with one k-point away from Γ, Gaussian smearing of 0.01 eV and no symmetry, at 0 K and without vibrations, dispersion or spin–orbit coupling. Each charge starts from its own lowest site, structure and spin, which a search of many sites, rebonded shapes and random moves had found in r²SCAN and HSE06, without strain. Other low shapes or spins were tried again here, and any that came lower was taken. HSE06 relaxed the atoms to 0.005 eV/Å without strain, and to 0.01 at each strain of the series. DD-r²SCAN and r²SCAN each moved the atoms again, without strain. Each method has its own lattice and elastic constants, and its cutoff's middle is 390 eV in HSE06, 450 eV in DD-r²SCAN and 450 eV in r²SCAN. DD-r²SCAN is a dielectric-dependent global hybrid on r²SCAN, whose 10.7% of exact exchange is the inverse of r²SCAN's optical permittivity. G₀W₀ gives only the slope of the host's gap, on r²SCAN's orbitals and lattice and among 6×6×6 k-points. Each relaxed cell was searched for lower electronic states. A strained one starts from the unstrained structure and magnetic order, so another form may come lower under strain. Dipoles come from the stress less the perfect supercell's, averaged over the defect's own symmetry. Charged formation energies have Kumagai and Oba's correction, with r²SCAN's static permittivity and its slope in the strain. Their dipoles take the band edge's own slope, in place of the program's estimated offset.", "known_error": "Against measurements, and as a share of their mean size, HSE06 missed the volumes of 12 dopants in Si, Ge, GaAs and diamond by 20% on average, the pressure shifts of 16 levels in Si, Ge, GaAs and InP by 19%, and the traceless dipoles of 6 defects in Si and diamond by 26%, with every clear sign right. Most of those levels' shifts are largely the band's own. No other host was checked, and so no oxide or nitride.", "definitions": "Strain and stress are positive in tension. The conventional cell's a lies along x and its b in the plane of x and y, and tensors are listed as xx, yy, zz, yz, xz and xy. The elastic dipole is minus the formation energy's slope in the strain, with the atoms' chemical potentials fixed. The relaxation volume is that energy's slope in the pressure, where 1 Å³ is 6.24 meV/GPa. It's the crystal's change of volume at a fixed number of sites. An atom's listed neighbours are only its nearest, and may leave out bonds that are over about a tenth longer. A charged defect's values depend on where its electrons go, and have the Fermi level tied to the valence band's top unless they name the conduction band. Where a strain splits either edge, dipoles and slopes take its mean, while the series takes the highest valence state and the lowest conduction one. Under biaxial strain the crystal is a film on the named plane with a free face, and under uniaxial stress a bar along the named direction with free sides, both by linear elasticity. Slopes are for the printed orientation under each equivalent plane or direction. The series takes at each sign the one that lowers the energy most, as if the defect could turn. Each charge is oriented and turned by itself, so the difference of two charges' printed slopes needn't be a level's.", "notes": [], "host_crystal": {"space_group": "F-43m", "a_b_c_Å": {"HSE06": [5.465, 5.465, 5.465], "DD-r²SCAN": [5.444, 5.444, 5.444], "r²SCAN": [5.452, 5.452, 5.452]}, "volume_per_atom_Å3": {"HSE06": 20.4, "DD-r²SCAN": 20.17, "r²SCAN": 20.26}, "bulk_modulus_GPa": {"HSE06": 88, "DD-r²SCAN": 91, "r²SCAN": 88}, "elastic_constants_in_HSE06_GPa": {"C11": 142, "C12": 61, "C44": 72}, "band_gap_eV": {"HSE06": 2.27, "DD-r²SCAN": 2.35, "r²SCAN": 1.85}, "gap_under_pressure_meV_per_GPa": {"HSE06": -20.1, "DD-r²SCAN": -17.8, "r²SCAN": -19.1, "G₀W₀": -13.3}, "dipole_to_add_per_unit_charge_for_the_conduction_band_in_HSE06_eV": [-1.8, -1.8, -1.8, 0.0, 0.0, 0.0]}, "states": [{"charge": 2, "net_spin_μB": 0, "structure_in_HSE06": {"point_group_within_0.04_Å": "-43m", "in_words": "One Cl has 4 Ga at 2.69 Å, and lies on a site of P, which in the perfect crystal has 4 neighbours at a mean 2.37 Å. The host's other largest moves are Ga by 0.32 Å, Ga by 0.32 Å, Ga by 0.32 Å and Ga by 0.32 Å.", "nearest_atoms_Å": ["Cl 0.00 0.00 0.00", "Ga -1.55 1.55 -1.55", "Ga -1.55 -1.55 1.55", "Ga 1.55 1.55 1.55", "Ga 1.55 -1.55 -1.55"]}, "Bader_charges_and_volumes_in_HSE06": "Cl -0.69 e and 27.8 Å³; the perfect host's Ga +0.97 e and 14.6 Å³; the perfect host's P -0.97 e and 26.2 Å³", "elastic_dipole_eV": {"HSE06": [7.2, 7.2, 7.2, 0.0, 0.0, 0.0], "DD-r²SCAN": [7.1, 7.1, 7.1, 0.0, 0.0, 0.0], "r²SCAN": [7.1, 7.1, 7.1, 0.0, 0.0, 0.0]}, "relaxation_volume_Å3": {"HSE06": 13.1, "DD-r²SCAN": 12.5, "r²SCAN": 13.0}, "relaxation_volume_with_the_Fermi_level_at_the_conduction_band_Å3": {"HSE06": 6.7, "DD-r²SCAN": 6.8, "r²SCAN": 6.9}, "slopes_of_the_formation_energy": {"meV_per_%_of_biaxial_strain": {"(0 0 1), (0 1 0), (1 0 0)": {"HSE06": -82, "DD-r²SCAN": -81, "r²SCAN": -82}}, "meV_per_%_of_strain_under_uniaxial_stress": {"[1 1 0], [1 -1 0], [1 0 -1], [0 1 1], [0 1 -1], [1 0 1]": {"HSE06": -40, "DD-r²SCAN": -40, "r²SCAN": -40}}}}, {"charge": 0, "net_spin_μB": 0, "structure_in_HSE06": {"point_group_within_0.04_Å": "mm2", "in_words": "One Cl has 2 Ga at 2.37 Å, and lies 0.96 Å from a site of P, which in the perfect crystal has 4 neighbours at a mean 2.37 Å. The host's other largest moves are Ga by 0.62 Å, Ga by 0.62 Å, Ga by 0.47 Å and Ga by 0.47 Å.", "nearest_atoms_Å": ["Cl 0.00 0.00 0.00", "Ga 1.59 -0.76 -1.59", "Ga -1.59 -0.76 1.59", "Ga -0.97 2.59 -0.97", "Ga 0.96 2.59 0.96"]}, "Bader_charges_and_volumes_in_HSE06": "Cl -0.71 e and 24.4 Å³", "elastic_dipole_eV": {"HSE06": [-1.2, 10.4, -1.2, 0.0, -6.6, 0.0], "DD-r²SCAN": [-1.3, 10.9, -1.3, 0.0, -6.8, 0.0], "r²SCAN": [-1.1, 10.7, -1.1, 0.0, -6.6, 0.0]}, "relaxation_volume_Å3": {"HSE06": 4.9, "DD-r²SCAN": 4.9, "r²SCAN": 5.2}, "slopes_of_the_formation_energy": {"meV_per_%_of_biaxial_strain": {"(0 0 1), (1 0 0)": {"HSE06": -103, "DD-r²SCAN": -107, "r²SCAN": -105}, "(0 1 0)": {"HSE06": 113, "DD-r²SCAN": 119, "r²SCAN": 113}}, "meV_per_%_of_strain_under_uniaxial_stress": {"[1 1 0], [1 -1 0], [0 1 1], [0 1 -1]": {"HSE06": -50, "DD-r²SCAN": -53, "r²SCAN": -52}, "[1 0 -1]": {"HSE06": -13, "DD-r²SCAN": -11, "r²SCAN": -12}, "[1 0 1]": {"HSE06": 123, "DD-r²SCAN": 128, "r²SCAN": 123}}}}], "levels": [{"transition": "(+2/0)", "above_the_valence_band_eV": {"HSE06": 1.55, "DD-r²SCAN": 1.56, "r²SCAN": 1.26}, "growth_of_its_distance_from_the_valence_band_meV_per_GPa": {"HSE06": -26, "DD-r²SCAN": -23, "r²SCAN": -24}, "growth_of_its_distance_from_the_conduction_band_meV_per_GPa": {"HSE06": 5, "DD-r²SCAN": 6, "r²SCAN": 5}}], "agreement_of_the_methods": "Each of the defect's volumes and slopes has 3 methods. Of the 12 that aren't close to zero, they agree on every sign, and their range is a median 5% of the largest size. They agree on the order of the charges' volumes. With r²SCAN in a supercell of 512 sites with its own shape and k-point, the relaxation volume of the charge +2 is 13.0 Å³ against 13.0, which differs by 0% of the host's volume per atom. Its dipole's components change by up to 0.0 eV and its principal values by 0.0, of at most 7.1. With r²SCAN in a supercell of 512 sites with its own shape and k-point, the relaxation volume of the charge 0 is 5.2 Å³ against 5.2, which differs by 0% of the host's volume per atom. Its dipole's components change by up to 0.1 eV and its principal values by 0.1, of at most 10.7.", "series_in_HSE06": {"hydrostatic_pressure": {"volume_change_%": [-1.5, 0.0, 1.5], "pressure_GPa": [1.36, 0.0, -1.27], "band_gap_eV": [2.246, 2.271, 2.295], "charge_+2": {"change_in_formation_energy_meV": [107, 0, -107], "the_same_at_the_conduction_band_meV": [57, 0, -59], "mean_distance_from_Cl_to_its_4_nearest_Ga_Å": [2.668, 2.689, 2.71]}, "charge_0": {"change_in_formation_energy_meV": [37, 0, -44], "mean_distance_from_Cl_to_its_2_nearest_Ga_Å": [2.362, 2.371, 2.379]}, "(+2/0)_above_the_valence_band_eV": [1.519, 1.554, 1.586]}, "biaxial_strain_on_(0 0 1)_unless_another_is_named": {"strain_%": [-2.0, -1.0, 0.0, 1.0, 2.0], "stress_GPa": [-3.21, -1.55, 0.0, 1.46, 2.82], "volume_change_per_unit_strain": 1.14, "band_gap_eV": [2.046, 2.16, 2.271, 2.114, 1.959], "rise_of_the_valence_top_beyond_its_mean_slope_meV": [81, 38, 0, 71, 139], "what_spin–orbit_coupling_would_add_to_that_rise_meV": [0, 0, 0, -18, -24], "charge_+2": {"change_in_formation_energy_meV": [308, 154, 0, 55, 94], "the_same_at_the_conduction_band_meV": [-142, -67, 0, -259, -530], "mean_distance_from_Cl_to_its_4_nearest_Ga_Å": [2.657, 2.673, 2.689, 2.705, 2.722]}, "charge_0": {"plane": ["(0 1 0)", "(0 1 0)", null, "(0 0 1)", "(0 0 1)"], "change_in_formation_energy_meV": [-270, -124, 0, -105, -214], "mean_distance_from_Cl_to_its_2_nearest_Ga_Å": [2.338, 2.354, 2.371, 2.373, 2.376]}, "(+2/0)_above_the_valence_band_eV": [1.265, 1.415, 1.554, 1.475, 1.401]}, "uniaxial_stress_along_[1 1 0]_unless_another_is_named": {"strain_%": [-1.0, 0.0, 1.0], "stress_GPa": [-1.5, 0.0, 1.44], "volume_change_per_unit_strain": 0.56, "band_gap_eV": [2.175, 2.271, 2.183], "rise_of_the_valence_top_beyond_its_mean_slope_meV": [60, 0, 34], "what_spin–orbit_coupling_would_add_to_that_rise_meV": [-17, 0, -6], "charge_+2": {"change_in_formation_energy_meV": [158, 0, 25], "the_same_at_the_conduction_band_meV": [-34, 0, -151], "mean_distance_from_Cl_to_its_4_nearest_Ga_Å": [2.682, 2.689, 2.697]}, "charge_0": {"direction": ["[1 0 1]", null, "[1 1 0]"], "change_in_formation_energy_meV": [-129, 0, -56], "mean_distance_from_Cl_to_its_2_nearest_Ga_Å": [2.37, 2.371, 2.373]}, "(+2/0)_above_the_valence_band_eV": [1.411, 1.554, 1.514]}}, "run_times": ["HSE06 relaxation and search for lower states of the perfect supercell, in the DFT code (256 atoms): 56 s on one H200.", "HSE06 relaxation and search for lower states, in the DFT code, 2 runs (256 atoms): 52 to 58 s each on one H200.", "HSE06 relaxations and searches for lower states under strain of the perfect supercell, in the DFT code, 4 runs (256 atoms): 99 to 179 s each on one H200.", "HSE06 relaxations and searches for lower states under strain of the perfect supercell, in the DFT code (256 atoms): 179 s on one H100.", "HSE06 relaxations and searches for lower states under strain, in the DFT code, 2 runs (256 atoms): 363 to 389 s each on one H200.", "r²SCAN relaxation and search for lower states of the perfect supercell, in the DFT code, 2 runs (256 to 512 atoms): 176 to 1,261 s each on 32 vCPUs (AMD EPYC).", "r²SCAN relaxation, in the DFT code, 2 runs (256 atoms): 163 to 187 s each on 16 vCPUs (AMD EPYC, Intel Xeon).", "DD-r²SCAN relaxation and search for lower states of the perfect supercell, in the DFT code (256 atoms): 72 s on one H100.", "DD-r²SCAN relaxation and search for lower states, in the DFT code, 2 runs (256 atoms): 71 to 72 s each on one H200.", "r²SCAN relaxation and search for lower states, in the DFT code, 4 runs (256 to 512 atoms): 136 to 1,074 s each on 32 vCPUs (AMD EPYC, Intel Xeon)."]}